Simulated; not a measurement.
{"property": "ideal tensile strength", "host": "Ta3N5", "host_structure": "anosovite-type", "load": "tension along [0 0 1]", "series": ["Ideal strengths of anosovite-type Ta3N5", "The ideal strength of anosovite-type crystals in tension along [0 0 1]"], "definition": "The crystal is stretched along [0 0 1], which is z, with its atoms and the other five stresses relaxed. The x axis is along [1 0 0]. The ideal strength is the first peak of the true stress against the engineering strain, along a path that keeps the cell's periodicity and the symmetry that the load leaves. It is an upper bound for a crystal with no defects, and real ones usually fail far below it.", "method": "r²SCAN, PBEsol and RPBE each relaxed the crystal and followed its own path, in VASP 6.6.1 (a patched build), in a cell of 16 atoms with 96 k-points and Gaussian smearing of 0.07 eV. All values are from plane waves to 600 eV and the PAW datasets Ta_sv_GW and N_GW_new. Stresses were corrected for the basis's Pulay stress. An optimiser of ours relaxed whatever the load's symmetry leaves free, until what was left should change the stress by about 1% or 0.02 GPa, though a point, even the peak, can be some 6% high where the crystal is about to give way. The highest point was then nudged, within that symmetry, and relaxed again more tightly. A fall of under 2% or 0.03 GPa isn't counted as a peak. The peak is the highest calculated point, so its strain can be off by half a step, and its stress can be about 2% low. HSE06 is a single point at r²SCAN's peak, on 16 k-points. Its stress is the slope of its energy along that path, with r²SCAN's change to the finer mesh added, so it only estimates its own peak. The runs had no spin. r²SCAN's path was tested near its highest stress, and further back if it was unstable there. The test took the phonons by finite displacements (Phonopy), at the 2 wavevectors of a supercell of 32 atoms with 20 k-points, and long waves in every direction from the elastic constants under that stress. It misses instabilities at other wavevectors, and any that has healed by that strain. Wavevectors are in the conventional cell's reciprocal vectors. A long wave's stiffness isn't given where a phonon at Γ is imaginary. Gaps are those on the k-mesh. There is no spin–orbit coupling, zero-point motion or temperature.", "known_errors": "On the cases calculated so far, the main method missed its check against published measurements, most of them taken from abstracts or at second hand: the limit in tension should be at least the strength of the best whiskers, nanowires and sheets, and was 2.4 times that at the median of 31 axes. But it was over 10% below in 5, mostly fcc metals along [1 1 0], whose measurements are themselves doubtful. Over all, the order was right in 84% of the pairs whose measurements differ by over 30%. In a sample of cases, a finer k-mesh with less smearing moved most peaks by under 1%, but several metals' by up to 7%. Where a curve pauses, the mesh can also decide whether that pause counts as the first peak, and so change the value severalfold. Single points in a second code, our DFT code, on the same structures gave most peak stresses within 2%, and all over 1 GPa within 6%. Where PBEsol's peak was estimated in the same way as HSE06's, as a test, it missed that functional's own by 1% at the median, but by over 10% in a few cases.", "peak_stress_GPa": {"r2SCAN": 24.8, "PBEsol": 25.1, "RPBE": 19.7, "HSE06": 25.8}, "agreement": "The methods span 6.1 GPa, or 26% of their mean size.", "strain_at_the_peak_percent": {"r2SCAN": 12.5, "PBEsol": 13.8, "RPBE": 11.5}, "how_the_path_ends": {"r2SCAN, PBEsol and RPBE": "The stress passes through a smooth peak."}, "earlier_instability": "In r²SCAN the path becomes unstable at about 8.3% strain and 20.7 GPa, which is 83% of its highest stress, by a soft phonon at Γ. Beyond that the crystal would leave this path. It may fail there, or turn into a less symmetric form that carries more, which wasn't followed.", "peak_stress_over_modulus_under_this_load_r2SCAN": 0.072, "unstrained_crystal": {"space_group": "Cmcm (63)", "conventional_cell_to_which_the_indices_refer": {"r2SCAN": {"a_ang": 3.874, "b_ang": 10.262, "c_ang": 10.296}, "PBEsol": {"a_ang": 3.88, "b_ang": 10.22, "c_ang": 10.241}, "RPBE": {"a_ang": 3.921, "b_ang": 10.358, "c_ang": 10.399}}, "modulus_under_this_load_from_the_elastic_constants_r2SCAN_GPa": 343, "the_same_from_a_parabola_through_the_path's_first_three_points_r2SCAN_GPa": 346, "structure_r2SCAN": {"cell_ang": [[1.937, -5.131, 0.0], [1.937, 5.131, 0.0], [0.0, 0.0, 10.296]], "atoms_ang": ["Ta 1.937 -3.113 2.574", "Ta 1.937 3.113 7.722", "Ta 1.937 -3.761 5.765", "Ta 1.937 3.761 0.617", "Ta 1.937 -3.761 9.679", "Ta 1.937 3.761 4.531", "N 1.937 2.700 2.574", "N 1.937 -2.700 7.722", "N 1.937 -4.649 1.223", "N 1.937 4.649 6.371", "N 1.937 -4.649 3.925", "N 1.937 4.649 9.073", "N 1.937 -1.972 0.762", "N 1.937 1.972 5.910", "N 1.937 -1.972 4.386", "N 1.937 1.972 9.534"]}}, "path_r2SCAN": {"columns": ["strain_percent", "stress_GPa", "energy_meV_per_atom", "volume_change_percent", "strain_along_x_percent", "strain_along_y_percent", "the_Ta–N_bond_that_stretches_most_ang", "gap_eV"], "rows": ["0.0 | 0.01 | 0.0 | 0.0 | 0.0 | 0.0 | 2.226 | 1.63", "1.0 | 3.34 | 1.3 | 0.5 | -0.3 | -0.1 | 2.242 | 1.59", "2.5 | 7.91 | 8.0 | 1.3 | -0.9 | -0.3 | 2.269 | 1.56", "5.0 | 14.5 | 30.1 | 2.5 | -1.9 | -0.5 | 2.324 | 1.53", "7.5 | 19.6 | 63.2 | 3.7 | -2.9 | -0.6 | 2.389 | 1.53", "10.0 | 23.3 | 104.5 | 5.1 | -4.1 | -0.5 | 2.475 | 1.58", "12.5 | 24.8 | 150.4 | 6.5 | -5.2 | -0.1 | 2.591 | 1.58", "13.8 | 24.8 | 173.8 | 7.4 | -5.8 | 0.2 | 2.663 | 1.54", "15.0 | 23.6 | 196.3 | 8.3 | -6.4 | 0.6 | 2.75 | 1.49"]}, "tests_of_stability_r2SCAN": {"columns": ["strain_percent", "lowest_phonon", "stiffness_of_the_softest_long_wave_GPa"], "rows": ["7.5 | 1.14 THz at Γ | 55.3", "10.0 | 1.74i THz at Γ | –", "12.5 | 2.59i THz at Γ | –"]}, "path_PBEsol_strain_percent_and_stress_GPa": "0.0 0.0; 1.0 3.2; 2.5 7.61; 5.0 13.9; 7.5 18.9; 10.0 22.6; 12.5 24.7; 13.8 25.1; 15.0 24.7; 15.6 24.3; 16.2 23.5; 17.5 20.4", "path_RPBE_strain_percent_and_stress_GPa": "0.0 0.02; 1.0 2.9; 2.5 6.84; 5.0 12.4; 7.5 16.6; 10.0 19.2; 11.5 19.7; 12.5 19.5; 13.1 19.1; 13.8 18.1; 15.0 15.3", "at_the_highest_stress_r2SCAN": {"space_group": "Cmcm (63)", "stresses_xx_yy_zz_yz_xz_xy_GPa_tension_positive": [0.0, 0.02, 24.8, 0.0, 0.0, 0.0], "bonds_in_the_cell_with_their_lengths_unstrained_and_here_ang": ["4 Ta–N: 2.23 to 2.59", "4 Ta–N: 2.14 to 2.34", "4 Ta–N: 2.05 to 2.11", "4 Ta–N: 2.04 to 2.08", "4 Ta–N: 1.95 to 1.97", "4 Ta–N: 2.26 to 2.23", "8 Ta–N: 2.03 to 1.99", "4 Ta–N: 2.05 to 1.99"], "structure": {"cell_ang": [[1.836, -5.125, 0.0], [1.836, 5.125, 0.0], [0.0, 0.0, 11.583]], "atoms_ang": ["Ta 1.836 -3.295 2.896", "Ta 1.836 3.295 8.687", "Ta 1.836 -3.747 6.360", "Ta 1.836 3.747 0.569", "Ta 1.836 -3.747 11.014", "Ta 1.836 3.747 5.223", "N 1.836 2.608 2.896", "N 1.836 -2.608 8.687", "N 1.836 -4.668 1.296", "N 1.836 4.668 7.088", "N 1.836 -4.668 4.495", "N 1.836 4.668 10.287", "N 1.836 -2.067 0.904", "N 1.836 2.067 6.696", "N 1.836 -2.067 4.887", "N 1.836 2.067 10.679"]}}, "gaps_there_on_HSE06's_mesh_eV": {"HSE06": 2.15, "r2SCAN": 1.57}, "run_times": ["r²SCAN relaxation of the crystal, in VASP (16 atoms): 877 s on 32 vCPUs (AMD EPYC).", "r²SCAN relaxations along the path, in VASP (16 atoms): 1,346 s on 32 vCPUs (AMD EPYC).", "HSE06 single point at the peak, in VASP (16 atoms): 2,007 s on 32 vCPUs (AMD EPYC).", "r²SCAN single point at the peak, in VASP (16 atoms): 54 s on 32 vCPUs (AMD EPYC).", "r²SCAN phonons and stiffness of the unstrained crystal, in VASP (32 atoms): 2,531 s on 32 vCPUs (AMD EPYC).", "r²SCAN phonons and stiffness of the strained crystal, in VASP, 3 runs (32 atoms): 2,464 to 3,336 s each on 32 vCPUs (AMD EPYC).", "PBEsol relaxation of the crystal, in VASP (16 atoms): 207 s on 32 vCPUs (Intel Xeon).", "PBEsol relaxations along the path, in VASP (16 atoms): 1,332 s on 32 vCPUs (AMD EPYC).", "RPBE relaxation of the crystal, in VASP (16 atoms): 263 s on 32 vCPUs (AMD EPYC).", "RPBE relaxations along the path, in VASP (16 atoms): 1,216 s on 32 vCPUs (Intel Xeon)."]}